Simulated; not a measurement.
{"material": "I4/mmm ZrH₂(101) on P4mm PbTiO₃(100)", "family": "metals on semiconductors and insulators", "design": {"substrate": "PbTiO3", "film": "ZrH2", "fit": 1}, "method": "One abrupt interface between two stoichiometric slabs in vacuum, at 0 K, with the film strained to the substrate. Indices are on the axes of each space group's standard setting. Each crystal was relaxed beforehand in r²SCAN+rVV10 in VASP. The learned potential PET-MAD ranked its faces and endings, and with D3 chose the arrangement, and but for magnetic metals and some other magnets set the film's thinning and inner displacements and each slab's far face, which DFT holds as they are. r²SCAN+rVV10 in our DFT code (PAW, 480 eV, dipole correction) relaxed up to 6 Å on each side of the interface, and the same atoms of each slab alone, for up to three pairs of endings. The values are those of the pair with the highest work of separation less the cost of its two cuts, which is the potential's less what the bare slabs gain in DFT. Band edges are those of the unstrained bulk crystals in HSE06, plus any spin–orbit shift from r²SCAN in VASP, lined up by the atoms' potentials in each slab's middle, and followed to the interface along any field there.", "check_against_measurements": {"summary": "The barriers were compared with published measurements on 249 pairs, whatever face was measured and with a pair's two barriers related by its measured gap, and were 0.45 eV off for electrons and 0.53 for holes (root mean square), with the largest misses on wide gaps. Their differences between two substrates under one metal beat predicting none, though for electrons only narrowly without the gaps of over 5 eV, but those between two metals on one substrate didn't: they were 0.44 eV off against 0.38, though 70% of those measured at 0.2 eV or more had the right sign. The works were compared with those of 62 pairs, mostly from liquid drops on ceramics or glass and then raised by 28% (the median by which the solid metals' calculated surface energies exceed their liquids' measured surface tensions), and were 0.76 J/m² too high on average, most of all on nitrides, SiC and diamond, and their differences were worse than predicting none (1.04 against 0.54 J/m²). The dipole is unchecked. Where two metals' barriers were calculated to differ by 0.65 eV or more, the measured difference was typically a third of that, so a ranking of metals is the calculation's, and may not hold in real contacts. The 25 electron barriers that were calculated at 0.6 eV or less, with 1.5 eV or more for holes, were 0.5 eV too low on average. About a fifth of the library was added after this comparison: most of its magnets, ordered alloys and semimetals, every crystal of over 24 atoms, and those with Pr, Nd or a noble gas. Eleven electron barriers with those metals, seven of them Cr's, were then 0.77 eV off, or 0.43 without Cr on BN, which was 2.2 eV too low. Three more were stopped unfinished.", "properties": {"electron barrier": {"bar": "missed, with an error in a change of substrate of 0.63 eV, against a bar of 0.40 and 1.31 for predicting no change", "least_change_taken_as_resolved": "0.65 eV"}, "hole barrier": {"bar": "missed, with an error in a change of substrate of 0.80 eV, against a bar of 0.40 and 1.71 for predicting no change", "least_change_taken_as_resolved": "0.8 eV"}}, "failed": {"a barrier's change between two metals on one substrate": "an error of 0.44 eV, against a bar of 0.40 and 0.38 for predicting no change", "work of separation": "an error in a change of 1.04 J/m², against a bar of 0.45 and 0.54 for predicting no change"}}, "known_limit": "Against measurements of liquid metals on crystals with a gap, this method's works of separation did worse than predicting no change. They are those of ideal, clean faces, and can be many times the measured ones, above all on diamond, SiC and nitrides.", "warnings": ["Nothing tests how far the two crystals would react in time, or whether this interface could be grown. Other faces, endings or oxygen contents can give very different values."], "caution": "Some of these results are doubtful; see the notes after them.", "substrate": {"formula": "PbTiO3", "space_group": "P4mm", "lattice_lengths_A": [3.895, 3.895, 4.133], "face": "(100)", "cells_in_the_ending": 1, "outer_planes_before_relaxing": "TiO₂, PbO at 1.9 Å", "on_the_relaxed_bare_face": "each element's outermost atom lies at a depth of 0.0 Å for O, 0.2 Å for Ti and 1.8 Å for Pb", "hse06_gap_eV": 2.86, "r2scan_rvv10_gap_without_spin_orbit_coupling_eV": 2.0, "spin_orbit_coupling_included": true, "bare_ionisation_energy_eV": 6.13, "bare_electron_affinity_eV": 3.27}, "film": {"formula": "ZrH2", "space_group": "I4/mmm", "lattice_lengths_A": [3.508, 3.508, 4.443], "face": "(101)", "cells_in_the_ending": 1, "outer_planes_before_relaxing": "H, Zr at 0.7 Å, H at 1.4 Å, H at 2.8 Å", "on_the_relaxed_bare_face": "each element's outermost atom lies at a depth of 0.0 Å for H and 0.9 Å for Zr", "note": "The lattice lengths are the unstrained crystal's, and the bare levels the strained film's.", "bare_work_function_eV": 3.82}, "fit": "5 cells of ZrH₂(101) on 3 of PbTiO₃(100), with [10-1] along [011], in 48.3 Å² and 135 atoms; the film is strained by +2.0% and −4.6% in the plane and +1.3% along its normal", "values": {"electron_barrier_eV": 0.25, "hole_barrier_eV": 2.61, "work_of_separation_J_per_m2": 1.87, "shortest_distance_across_A": 1.98, "interface_dipole_eV": 0.3}, "standard_errors": {"electron_barrier_eV": 0.2, "hole_barrier_eV": 0.2, "interface_dipole_eV": 0.2}, "definitions": {"electron_barrier_eV": "The substrate's conduction edge less the Fermi level.", "hole_barrier_eV": "The Fermi level less the substrate's valence edge.", "work_of_separation_J_per_m2": "The energy to part the interface into two relaxed slabs, with the film still strained.", "shortest_distance_across_A": "The shortest distance between an atom of the substrate and one of the film.", "interface_dipole_eV": "How far joining raises the film's levels against the substrate's, from where a common vacuum level puts them.", "standard_errors": "Rough allowances for tied endings, a field in a slab, charge in r²SCAN's bands or a semimetal's gap on the k-mesh. They aren't statistical, and leave out the method's own error."}, "search": ["the learned potential PET-MAD, with D3's dispersion, relaxed 32 placings of 2 pairs of endings, and has a work of separation of 1.69 J/m² for this one", "PbTiO₃ ends, before relaxing and in one cell of its face, in TiO₂, PbO at 1.9 Å", "ZrH₂ ends, before relaxing and in one cell of its face, in H, Zr at 0.7 Å, H at 1.4 Å, H at 2.8 Å"], "other_endings": ["in the same DFT with PbTiO₃ ending in PbO, TiO₂ at 1.9 Å, which ranks 0.92 J/m² behind: electron barrier 0.37 eV, hole barrier 2.48 eV, dipole +1.17 eV and work of separation 0.95 J/m², with a bare ionisation energy of 5.13 eV for PbTiO₃ and Zr–O nearest across (its joined cell's furthest atom, of Zr, moved 0.58 Å; less sure, for charge in r²SCAN's own bands)"], "bonding": "shortest distance across 1.98 Å (H–Ti, the film's atom first); contacts within 1.17 times their covalent radii and 0.7 Å of both atoms' shortest: H–Ti 4.1 per nm² at 1.98–2.14 Å, Zr–O 10.4 per nm² at 2.08–2.34 Å", "structure": {"cell_A": [[3.895, 4.133, 0.0], [-7.791, 4.133, 0.0], [0.0, 0.0, 43.2]], "symbols": "Pb O Ti O O Pb O Ti O O Pb O Ti O O Pb O Ti O O Pb O Ti O O Pb O Ti O O Pb O Ti O O Pb O Ti O O Pb O Ti O O Pb O Ti O O Pb O Ti O O Pb O Ti O O Pb O Ti O O Pb O Ti O O Pb O Ti O O H Zr H H Zr H H Zr H H Zr H H Zr H H Zr H H Zr H H Zr H H Zr H H Zr H H Zr H H Zr H H Zr H H Zr H H Zr H H Zr H H Zr H H Zr H H Zr H H Zr H", "substrate_atoms": 75, "positions_from_the_learned_potential_A": [[-3.89, 3.96, 6.99], [-1.95, 6.71, 6.98], [-1.94, 6.35, 8.83], [-1.95, 4.57, 8.84], [-3.9, 6.71, 8.86], [-3.89, 4.12, 10.86], [-1.95, 6.69, 10.83], [-1.95, 6.36, 12.77], [-1.95, 4.58, 12.77], [-3.9, 6.68, 12.77], [-3.9, 4.15, 14.71], [-1.95, 6.68, 14.71], [-1.95, 6.36, 16.66], [-1.95, 4.58, 16.66], [-3.9, 6.68, 16.66], [-3.9, 4.15, 18.61], [-1.95, 6.68, 18.61], [-1.89, 6.41, 20.53], [-1.95, 4.62, 20.63], [-3.9, 6.66, 20.68], [-3.69, 4.27, 22.45], [-1.74, 6.75, 22.49], [-1.83, 6.67, 24.36], [-2.26, 5.02, 24.92], [-3.91, 6.57, 23.94], [-3.89, 8.09, 6.99], [1.95, 2.58, 6.98], [1.95, 2.21, 8.83], [-5.85, 4.57, 8.84], [-0.0, 2.58, 8.86], [-3.89, 8.25, 10.86], [1.94, 2.56, 10.83], [1.95, 2.23, 12.77], [-5.84, 4.58, 12.77], [0.0, 2.54, 12.77], [0.0, 0.02, 14.71], [1.95, 2.54, 14.71], [1.95, 2.23, 16.66], [-5.84, 4.58, 16.66], [0.0, 2.54, 16.66], [0.0, 0.02, 18.61], [1.95, 2.54, 18.61], [1.92, 2.25, 20.54], [-5.85, 4.59, 20.56], [-0.04, 2.55, 20.52], [0.07, 0.09, 22.39], [1.66, 2.46, 22.5], [2.14, 2.29, 24.34], [-5.9, 4.51, 24.66], [-0.22, 2.72, 24.68], [0.01, 3.96, 6.99], [-1.95, 2.58, 6.98], [-1.94, 2.21, 8.83], [1.94, 4.57, 8.84], [-3.9, 2.58, 8.86], [0.01, 4.12, 10.86], [-1.95, 2.56, 10.83], [-1.95, 2.23, 12.77], [1.95, 4.58, 12.77], [-3.9, 2.54, 12.77], [-0.0, 4.15, 14.71], [-1.95, 2.54, 14.71], [-1.95, 2.23, 16.66], [1.95, 4.58, 16.66], [-3.9, 2.54, 16.66], [-0.0, 4.15, 18.61], [-1.95, 2.54, 18.61], [-1.95, 2.19, 20.52], [1.94, 4.55, 20.58], [-3.86, 2.57, 20.51], [-0.08, 4.06, 22.6], [-1.95, 2.52, 22.54], [-1.92, 1.92, 24.44], [2.18, 4.25, 24.63], [-3.79, 2.31, 24.69], [-3.27, 6.49, 36.22], [-5.87, 3.77, 35.35], [-4.59, 5.23, 34.67], [-5.9, 4.08, 33.32], [-4.62, 5.55, 32.53], [-3.31, 6.99, 31.82], [-4.63, 5.75, 30.46], [-3.35, 7.19, 29.74], [-5.96, 4.49, 29.02], [-3.39, 7.29, 27.63], [2.56, 3.85, 26.94], [-4.77, 6.11, 26.23], [-4.05, 3.19, 36.22], [-2.76, 4.6, 35.35], [-1.47, 6.06, 34.67], [-2.78, 4.9, 33.32], [-1.5, 6.37, 32.53], [-4.09, 3.68, 31.82], [-1.52, 6.57, 30.46], [-4.14, 3.88, 29.76], [-2.84, 5.3, 29.02], [-4.18, 4.0, 27.67], [-5.98, 4.61, 26.9], [-1.64, 6.85, 26.37], [-0.94, 4.01, 36.22], [0.36, 5.43, 35.35], [-2.25, 2.75, 34.67], [0.33, 5.73, 33.32], [-2.28, 3.07, 32.53], [-0.98, 4.51, 31.82], [-2.3, 3.27, 30.46], [-1.01, 4.7, 29.75], [-3.62, 2.01, 29.05], [-1.05, 4.81, 27.65], [-2.88, 5.37, 26.9], [-2.32, 3.45, 26.43], [2.18, 4.84, 36.22], [-0.42, 2.12, 35.35], [0.86, 3.58, 34.67], [-0.45, 2.42, 33.32], [0.84, 3.89, 32.53], [-1.76, 1.2, 31.82], [0.82, 4.1, 30.46], [-1.78, 1.41, 29.75], [-0.49, 2.85, 29.0], [-1.81, 1.57, 27.7], [-3.65, 2.15, 26.95], [0.73, 4.43, 26.43], [1.4, 1.53, 36.22], [2.7, 2.95, 35.35], [0.08, 0.27, 34.67], [2.67, 3.25, 33.32], [0.06, 0.59, 32.53], [1.36, 2.03, 31.82], [0.05, 0.79, 30.46], [1.33, 2.23, 29.75], [2.62, 3.67, 29.02], [1.33, 2.34, 27.68], [-0.46, 2.91, 26.84], [0.01, 1.03, 26.38]], "relaxed_positions_A": [[-3.89, 3.96, 6.99], [-1.95, 6.71, 6.98], [-1.94, 6.35, 8.83], [-1.95, 4.57, 8.84], [-3.9, 6.71, 8.86], [-3.89, 4.12, 10.86], [-1.95, 6.69, 10.83], [-1.95, 6.36, 12.77], [-1.95, 4.58, 12.77], [-3.9, 6.68, 12.77], [-3.9, 4.15, 14.71], [-1.95, 6.68, 14.71], [-1.95, 6.36, 16.66], [-1.95, 4.58, 16.66], [-3.9, 6.68, 16.66], [-3.9, 4.15, 18.61], [-1.95, 6.68, 18.61], [-1.89, 6.4, 20.56], [-1.94, 4.61, 20.64], [-3.9, 6.67, 20.66], [-3.74, 4.25, 22.48], [-1.75, 6.78, 22.5], [-1.86, 6.68, 24.43], [-2.21, 5.02, 25.01], [-3.89, 6.53, 23.88], [-3.89, 8.09, 6.99], [1.95, 2.58, 6.98], [1.95, 2.21, 8.83], [-5.85, 4.57, 8.84], [-0.0, 2.58, 8.86], [-3.89, 8.25, 10.86], [1.94, 2.56, 10.83], [1.95, 2.23, 12.77], [-5.84, 4.58, 12.77], [0.0, 2.54, 12.77], [0.0, 0.02, 14.71], [1.95, 2.54, 14.71], [1.95, 2.23, 16.66], [-5.84, 4.58, 16.66], [0.0, 2.54, 16.66], [0.0, 0.02, 18.61], [1.95, 2.54, 18.61], [1.93, 2.25, 20.54], [-5.84, 4.59, 20.56], [-0.04, 2.56, 20.52], [0.08, 0.06, 22.39], [1.66, 2.46, 22.51], [2.15, 2.27, 24.35], [-5.86, 4.54, 24.67], [-0.3, 2.73, 24.69], [0.01, 3.96, 6.99], [-1.95, 2.58, 6.98], [-1.94, 2.21, 8.83], [1.94, 4.57, 8.84], [-3.9, 2.58, 8.86], [0.01, 4.12, 10.86], [-1.95, 2.56, 10.83], [-1.95, 2.23, 12.77], [1.95, 4.58, 12.77], [-3.9, 2.54, 12.77], [0.0, 4.15, 14.71], [-1.95, 2.54, 14.71], [-1.95, 2.23, 16.66], [1.95, 4.58, 16.66], [-3.9, 2.54, 16.66], [0.0, 4.15, 18.61], [-1.95, 2.54, 18.61], [-1.96, 2.2, 20.52], [1.93, 4.55, 20.58], [-3.86, 2.57, 20.51], [-0.1, 4.04, 22.56], [-1.96, 2.5, 22.54], [-1.94, 1.88, 24.41], [2.21, 4.22, 24.63], [-3.77, 2.32, 24.71], [-3.26, 6.48, 36.27], [-5.86, 3.76, 35.4], [-4.58, 5.22, 34.71], [-5.89, 4.07, 33.37], [-4.6, 5.54, 32.58], [-3.3, 6.98, 31.87], [-4.62, 5.75, 30.51], [-3.34, 7.21, 29.77], [-5.95, 4.51, 29.04], [-3.38, 7.29, 27.69], [2.56, 3.83, 26.91], [-4.71, 6.1, 26.24], [-4.04, 3.18, 36.27], [-2.75, 4.59, 35.4], [-1.46, 6.05, 34.71], [-2.77, 4.89, 33.37], [-1.49, 6.36, 32.58], [-4.08, 3.67, 31.87], [-1.51, 6.58, 30.51], [-4.12, 3.9, 29.79], [-2.83, 5.33, 29.07], [-4.17, 4.0, 27.68], [-5.99, 4.61, 26.9], [-1.62, 6.87, 26.39], [-0.92, 4.0, 36.27], [0.37, 5.42, 35.4], [-2.24, 2.74, 34.71], [0.34, 5.72, 33.37], [-2.27, 3.06, 32.58], [-0.97, 4.5, 31.87], [-2.29, 3.27, 30.51], [-1.0, 4.72, 29.79], [-3.62, 2.02, 29.07], [-1.02, 4.8, 27.67], [-2.87, 5.39, 26.95], [-2.33, 3.49, 26.51], [2.19, 4.83, 36.27], [-0.41, 2.11, 35.4], [0.87, 3.57, 34.71], [-0.44, 2.41, 33.37], [0.85, 3.88, 32.58], [-1.75, 1.19, 31.87], [0.83, 4.09, 30.5], [-1.78, 1.42, 29.77], [-0.48, 2.86, 29.04], [-1.79, 1.54, 27.73], [-3.6, 2.15, 26.96], [0.72, 4.42, 26.41], [1.41, 1.53, 36.27], [2.71, 2.94, 35.4], [0.1, 0.26, 34.71], [2.68, 3.24, 33.37], [0.07, 0.58, 32.58], [1.37, 2.02, 31.87], [0.05, 0.79, 30.5], [1.34, 2.24, 29.76], [2.62, 3.69, 29.03], [1.34, 2.33, 27.71], [-0.45, 2.89, 26.83], [0.01, 1.02, 26.33]], "largest_force_eV_per_A": 0.053}, "notes_on_the_results": {"warnings": ["The Fermi level has reached r²SCAN's own conduction band, whose carriers hold it back, so the barriers are less sure. The edges are read just behind the relaxed atoms."]}, "run_times": ["structure search with the learned potential PET-MAD and D3 (135 atoms): 302 s on 16 vCPUs (AMD EPYC).", "r²SCAN+rVV10 potentials and edges of a bulk crystal in our DFT code (5 atoms): 4 s on 16 vCPUs (AMD EPYC).", "HSE06 band edges of a bulk crystal in our DFT code (5 atoms): 10 s on 16 vCPUs (AMD EPYC).", "r²SCAN+rVV10 relaxation of a slab in our DFT code, 5 runs (60 to 135 atoms): 32 to 906 s each on 16 vCPUs (AMD EPYC, Intel Xeon).", "r²SCAN+rVV10 single point of a slab in our DFT code, 5 runs (60 to 135 atoms): 35 to 427 s each on 16 vCPUs (AMD EPYC, Intel Xeon)."]}